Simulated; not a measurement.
{"material": "P6₃/m Sr₃GaN₃(0001) on F-43m GaP(111)B", "family": "junctions of semiconductors and insulators", "design": {"substrate": "GaP", "film": "Sr3GaN3", "fit": 1}, "method": "One abrupt interface between two stoichiometric slabs in vacuum, at 0 K, with the film strained to the substrate. Indices are on the axes of each space group's standard setting. Each crystal was relaxed beforehand in r²SCAN+rVV10 in VASP. The learned potential PET-MAD ranked its faces and endings, and with D3 chose the arrangement, and but for magnetic metals and some other magnets set the film's thinning and inner displacements and each slab's far face, which DFT holds as they are. r²SCAN+rVV10 in our DFT code (PAW, 480 eV, dipole correction) relaxed up to 6 Å on each side of the interface, and the same atoms of each slab alone, for up to three pairs of endings. The values are those of the pair with the highest work of separation less the cost of its two cuts, which is the potential's less what the bare slabs gain in DFT. Band edges are those of the unstrained bulk crystals in HSE06, plus any spin–orbit shift from r²SCAN in VASP, lined up by the atoms' potentials in each slab's middle, and followed to the interface along any field there.", "check_against_measurements": {"summary": "The valence offsets were compared with published measurements on 103 pairs, whatever face was measured, and the conduction offsets on 40, many of them derived from measured gaps. They were 0.91 and 0.93 eV off (root mean square). Half of the valence offsets were within 0.38 eV, but 19 missed by over 1 eV, and the worst by 3.9 eV. Sorted afterwards, those with a face that is said to be made neutral by a partly filled plane, or with a warning of a field, did no better than predicting no change, and those with a gap of over 6 eV were about 1.2 eV off. The work and the dipole are unchecked. About a fifth of the library was added after this comparison: most of its magnets, ordered alloys and semimetals, every crystal of over 24 atoms, and those with Pr, Nd or a noble gas.", "properties": {"valence offset": {"bar": "missed, with a mean error in a change of 0.92 eV, against a bar of 0.35 and 1.76 for predicting no change", "least_change_taken_as_resolved": "0.95 eV"}, "conduction offset": {"bar": "missed, with a mean error in a change of 0.70 eV, against a bar of 0.35 and 1.42 for predicting no change", "least_change_taken_as_resolved": "0.95 eV"}}}, "known_limit": "Our DFT code often warns that a k-mesh, which is shifted off Γ, lacks the crystal's symmetry. For 107 bulk crystals with that warning, the HSE06 gaps were within 0.1 eV of VASP's. Its effect on the slabs is untested.", "warnings": ["Nothing tests how far the two crystals would react in time, or whether this interface could be grown. Other faces, endings or oxygen contents can give very different values."], "caution": "Some of these results are doubtful; see the notes after them.", "substrate": {"formula": "GaP", "space_group": "F-43m", "lattice_lengths_A": [5.434, 5.434, 5.434], "face": "(111)B", "cells_in_the_ending": 4, "outer_planes_before_relaxing": "Ga, P₄ at 2.4 Å", "on_the_relaxed_bare_face": "each element's outermost atom lies at a depth of 0.0 Å for Ga and 0.9 Å for P", "hse06_gap_eV": 2.21, "r2scan_rvv10_gap_without_spin_orbit_coupling_eV": 1.79, "spin_orbit_coupling_included": true, "bare_ionisation_energy_eV": 5.19, "bare_electron_affinity_eV": 2.97}, "film": {"formula": "Sr3GaN3", "space_group": "P6_3/m", "lattice_lengths_A": [7.549, 7.549, 5.401], "face": "(0001)", "cells_in_the_ending": 1, "outer_planes_before_relaxing": "Sr₃GaN₃, Sr₃GaN₃ at 2.7 Å", "on_the_relaxed_bare_face": "each element's outermost atom lies at a depth of 0.0 Å for Ga, 0.1 Å for Sr and 0.2 Å for N", "note": "The lattice lengths are the unstrained crystal's, and the bare levels the strained film's.", "hse06_gap_eV": 1.42, "r2scan_rvv10_gap_without_spin_orbit_coupling_eV": 0.83, "spin_orbit_coupling_included": true, "bare_ionisation_energy_eV": 4.16, "bare_electron_affinity_eV": 2.74}, "fit": "1 cell of Sr₃GaN₃(0001) on 4 of GaP(111)B, with [1-210] along [10-1], in 51.2 Å² and 127 atoms; the film is strained by +1.8% and +1.8% in the plane and −1.0% along its normal", "values": {"valence_offset_eV": -0.67, "conduction_offset_eV": -1.47, "work_of_separation_J_per_m2": 1.41, "shortest_distance_across_A": 1.87, "interface_dipole_eV": -1.7, "alignment": "staggered (type II), with the lower conduction edge in Sr₃GaN₃ and the higher valence edge in GaP"}, "standard_errors": {}, "definitions": {"valence_offset_eV": "The film's valence edge less the substrate's.", "conduction_offset_eV": "The film's conduction edge less the substrate's.", "work_of_separation_J_per_m2": "The energy to part the interface into two relaxed slabs, with the film still strained.", "shortest_distance_across_A": "The shortest distance between an atom of the substrate and one of the film.", "interface_dipole_eV": "How far joining raises the film's levels against the substrate's, from where a common vacuum level puts them."}, "search": ["the learned potential PET-MAD, with D3's dispersion, relaxed 32 placings of 2 pairs of endings, and has a work of separation of 1.45 J/m² for this one", "GaP(111)B is made neutral by a partly filled outer plane, and ends, before relaxing and in 4 cells of its face, in Ga, P₄ at 2.4 Å", "Sr₃GaN₃ ends, before relaxing and in one cell of its face, in Sr₃GaN₃, Sr₃GaN₃ at 2.7 Å"], "other_endings": ["in the same DFT with GaP ending in P₃, Ga₄ at 0.8 Å, which ranks 0.27 J/m² behind: valence offset −1.22 eV, conduction offset −2.02 eV, dipole −3.56 eV and work of separation 1.27 J/m², with a bare ionisation energy of 6.50 eV for GaP and N–P nearest across (its joined cell's furthest atom, of Ga, moved 1.24 Å; less sure, for a field in a slab, charge in r²SCAN's own bands, states deep in a bare slab's gap and a rearranged joined cell)"], "bonding": "shortest distance across 1.87 Å (N–Ga, the film's atom first); contacts within 1.17 times their covalent radii and 0.7 Å of both atoms' shortest: N–Ga 2.0 per nm² at 1.87 Å, Sr–P 5.9 per nm² at 3.24–3.33 Å", "structure": {"cell_A": [[7.685, 0.0, 0.0], [-3.843, 6.656, 0.0], [0.0, 0.0, 60.48]], "symbols": "Ga Ga Ga P P P P Ga Ga Ga Ga P P P P Ga Ga Ga Ga P P P P Ga Ga Ga Ga P P P P Ga Ga Ga Ga P P P P Ga Ga Ga Ga P P P P Ga Ga Ga Ga P P P P Ga Ga Ga Ga P P P P Ga Sr Sr Sr Ga N N N Sr Sr Sr Ga N N N Sr Sr Sr Ga N N N Sr Sr Sr Ga N N N Sr Sr Sr Ga N N N Sr Sr Sr Ga N N N Sr Sr Sr Ga N N N Sr Sr Sr Ga N N N Sr Sr Sr Ga N N N", "substrate_atoms": 64, "positions_from_the_learned_potential_A": [[0.14, 4.36, 6.82], [1.92, 1.27, 6.83], [3.71, 4.36, 6.82], [4.05, 2.1, 6.93], [1.92, 5.79, 6.93], [-0.21, 2.1, 6.93], [-1.92, 5.55, 6.99], [1.92, 5.56, 9.32], [3.85, 2.22, 9.32], [-1.92, 5.55, 9.41], [-0.01, 2.22, 9.32], [5.77, 3.32, 10.14], [7.68, 0.01, 10.14], [1.92, 3.33, 10.13], [3.85, 0.01, 10.14], [-0.0, 0.0, 12.49], [-1.92, 3.33, 12.49], [3.84, 0.0, 12.49], [1.92, 3.33, 12.49], [0.0, 4.44, 13.27], [1.92, 1.11, 13.27], [3.84, 4.44, 13.27], [5.76, 1.11, 13.27], [1.92, 1.11, 15.62], [-0.0, 4.44, 15.62], [5.76, 1.11, 15.62], [3.84, 4.44, 15.62], [1.92, 5.55, 16.41], [3.84, 2.22, 16.41], [-1.92, 5.55, 16.41], [0.0, 2.22, 16.41], [3.84, 2.22, 18.76], [1.92, 5.55, 18.76], [-0.0, 2.22, 18.76], [-1.92, 5.55, 18.76], [-0.0, 0.0, 19.55], [-1.92, 3.33, 19.55], [3.84, 0.0, 19.55], [1.92, 3.33, 19.55], [-1.92, 3.33, 21.9], [-0.0, 0.0, 21.9], [1.92, 3.33, 21.9], [3.84, 0.0, 21.9], [1.92, 1.11, 22.68], [-0.0, 4.44, 22.68], [5.76, 1.11, 22.68], [3.84, 4.44, 22.68], [0.03, 4.46, 25.06], [1.9, 1.1, 25.04], [3.83, 4.46, 25.04], [5.77, 1.07, 25.03], [3.85, 2.21, 25.7], [1.93, 5.55, 25.99], [-0.02, 2.22, 25.78], [-1.92, 5.54, 25.8], [2.01, 5.59, 28.48], [3.93, 2.27, 27.99], [-1.92, 5.44, 28.14], [-0.1, 2.26, 28.11], [5.71, 3.29, 29.09], [0.17, 0.1, 29.1], [1.93, 3.23, 28.9], [3.77, 0.07, 29.01], [2.11, 1.3, 30.3], [4.26, 3.18, 53.5], [-0.29, 0.74, 53.5], [-0.13, 5.9, 53.5], [1.28, 3.27, 53.66], [2.33, 4.88, 53.48], [2.15, 1.55, 53.49], [-0.65, 3.37, 53.48], [2.13, 1.25, 50.88], [-0.91, 3.56, 50.88], [2.61, 5.03, 50.88], [5.12, 1.06, 50.92], [0.15, 6.17, 50.91], [4.35, 2.81, 50.91], [7.02, 0.85, 50.91], [4.3, 3.12, 48.22], [-0.37, 0.74, 48.22], [-0.09, 5.97, 48.22], [1.28, 3.28, 48.22], [2.37, 4.84, 48.22], [2.08, 1.55, 48.22], [-0.62, 3.44, 48.22], [2.11, 1.22, 45.55], [-0.92, 3.59, 45.55], [2.65, 5.02, 45.55], [5.12, 1.06, 45.55], [0.18, 6.15, 45.55], [4.32, 2.79, 45.55], [7.02, 0.89, 45.55], [4.3, 3.12, 42.88], [-0.37, 0.74, 42.88], [-0.09, 5.97, 42.87], [1.28, 3.28, 42.88], [2.37, 4.84, 42.88], [2.08, 1.55, 42.88], [-0.62, 3.44, 42.87], [2.11, 1.22, 40.2], [-0.92, 3.59, 40.2], [2.65, 5.02, 40.2], [5.12, 1.06, 40.2], [0.18, 6.15, 40.2], [4.32, 2.79, 40.2], [7.02, 0.89, 40.2], [4.3, 3.12, 37.53], [-0.37, 0.74, 37.53], [-0.09, 5.97, 37.53], [1.28, 3.28, 37.53], [2.37, 4.84, 37.53], [2.08, 1.55, 37.53], [-0.62, 3.44, 37.53], [2.13, 1.27, 34.84], [-0.93, 3.58, 34.91], [2.65, 5.03, 34.89], [5.11, 1.07, 34.82], [0.13, 6.2, 34.85], [4.32, 2.81, 34.78], [7.02, 0.87, 34.85], [4.4, 3.35, 32.07], [7.24, 0.77, 32.22], [-0.04, 5.86, 32.23], [1.31, 3.35, 32.17], [2.4, 4.88, 32.37], [2.13, 1.52, 32.15], [-0.55, 3.4, 32.42]], "relaxed_positions_A": [[0.14, 4.36, 6.82], [1.92, 1.27, 6.83], [3.71, 4.36, 6.82], [4.05, 2.1, 6.93], [1.92, 5.79, 6.93], [-0.21, 2.1, 6.93], [-1.92, 5.55, 6.99], [1.92, 5.56, 9.32], [3.85, 2.22, 9.32], [-1.92, 5.55, 9.41], [-0.01, 2.22, 9.32], [5.77, 3.32, 10.14], [7.68, 0.01, 10.14], [1.92, 3.33, 10.13], [3.85, 0.01, 10.14], [0.0, 0.0, 12.49], [-1.92, 3.33, 12.49], [3.84, 0.0, 12.49], [1.92, 3.33, 12.49], [0.0, 4.44, 13.27], [1.92, 1.11, 13.27], [3.84, 4.44, 13.27], [5.76, 1.11, 13.27], [1.92, 1.11, 15.62], [0.0, 4.44, 15.62], [5.76, 1.11, 15.62], [3.84, 4.44, 15.62], [1.92, 5.55, 16.41], [3.84, 2.22, 16.41], [-1.92, 5.55, 16.41], [0.0, 2.22, 16.41], [3.84, 2.22, 18.76], [1.92, 5.55, 18.76], [0.0, 2.22, 18.76], [-1.92, 5.55, 18.76], [0.0, 0.0, 19.55], [-1.92, 3.33, 19.55], [3.84, 0.0, 19.55], [1.92, 3.33, 19.55], [-1.92, 3.33, 21.9], [0.0, 0.0, 21.9], [1.92, 3.33, 21.9], [3.84, 0.0, 21.9], [1.92, 1.11, 22.68], [0.0, 4.44, 22.68], [5.76, 1.11, 22.68], [3.84, 4.44, 22.68], [0.02, 4.45, 25.05], [1.9, 1.1, 25.03], [3.83, 4.46, 25.04], [5.77, 1.07, 25.03], [3.85, 2.21, 25.7], [1.93, 5.55, 25.99], [-0.02, 2.22, 25.78], [-1.92, 5.54, 25.81], [2.01, 5.59, 28.46], [3.93, 2.27, 28.0], [-1.92, 5.45, 28.15], [-0.09, 2.26, 28.11], [5.72, 3.3, 29.1], [0.17, 0.1, 29.11], [1.94, 3.24, 28.89], [3.77, 0.07, 29.02], [2.12, 1.33, 30.31], [4.26, 3.19, 53.5], [-0.3, 0.74, 53.5], [-0.14, 5.91, 53.5], [1.27, 3.28, 53.66], [2.32, 4.89, 53.48], [2.15, 1.56, 53.49], [-0.65, 3.38, 53.49], [2.12, 1.25, 50.89], [-0.91, 3.57, 50.89], [2.61, 5.03, 50.89], [5.11, 1.06, 50.92], [0.14, 6.17, 50.91], [4.34, 2.81, 50.91], [7.02, 0.86, 50.91], [4.29, 3.13, 48.23], [-0.37, 0.75, 48.23], [-0.1, 5.97, 48.22], [1.27, 3.28, 48.23], [2.37, 4.84, 48.22], [2.08, 1.55, 48.23], [-0.62, 3.45, 48.22], [2.1, 1.22, 45.55], [-0.92, 3.6, 45.55], [2.64, 5.03, 45.55], [5.12, 1.06, 45.55], [0.18, 6.16, 45.55], [4.31, 2.79, 45.55], [7.01, 0.89, 45.55], [4.29, 3.13, 42.88], [-0.37, 0.75, 42.88], [-0.1, 5.97, 42.88], [1.27, 3.28, 42.88], [2.37, 4.84, 42.88], [2.08, 1.55, 42.88], [-0.62, 3.45, 42.88], [2.1, 1.22, 40.21], [-0.92, 3.6, 40.21], [2.64, 5.03, 40.21], [5.12, 1.06, 40.21], [0.18, 6.16, 40.21], [4.31, 2.79, 40.21], [7.01, 0.89, 40.21], [4.29, 3.13, 37.54], [-0.37, 0.75, 37.53], [-0.1, 5.97, 37.53], [1.27, 3.28, 37.53], [2.37, 4.84, 37.53], [2.08, 1.55, 37.54], [-0.62, 3.45, 37.53], [2.12, 1.28, 34.84], [-0.93, 3.58, 34.91], [2.63, 5.04, 34.9], [5.11, 1.08, 34.83], [0.13, 6.2, 34.86], [4.31, 2.82, 34.8], [7.01, 0.88, 34.87], [4.41, 3.35, 32.07], [7.23, 0.76, 32.22], [-0.04, 5.87, 32.23], [1.31, 3.34, 32.2], [2.38, 4.88, 32.37], [2.13, 1.52, 32.16], [-0.55, 3.39, 32.43]], "largest_force_eV_per_A": 0.028}, "notes_on_the_results": {"warnings": ["Alone, the slab of GaP has states deep in its gap, as a face that isn't fully reconstructed does. Its bare levels, the dipole and the work may therefore be far from a real surface's, and so may the line-up where the crystals hardly bond.", "The joined cell has rearranged, moving an atom of Ga in GaP by 2.2 Å, and another search could end elsewhere.", "Alone, the slab of GaP has rearranged, moving an atom of Ga by 2.5 Å. Its bare levels are that slab's, and the work is measured against it."]}, "run_times": ["structure search with the learned potential PET-MAD and D3 (127 atoms): 483 s on 16 vCPUs (AMD EPYC).", "r²SCAN+rVV10 potentials and edges of a bulk crystal in our DFT code, 2 runs (2 to 14 atoms): 3 to 10 s each on 16 vCPUs (AMD EPYC).", "HSE06 band edges of a bulk crystal in our DFT code, 2 runs (2 to 14 atoms): 8 to 19 s each on 16 vCPUs (AMD EPYC, Intel Xeon).", "r²SCAN+rVV10 relaxation of a slab in our DFT code, 5 runs (63 to 127 atoms): 105 to 864 s each on 16 vCPUs (AMD EPYC).", "r²SCAN+rVV10 single point of a slab in our DFT code, 5 runs (63 to 127 atoms): 53 to 301 s each on 16 vCPUs (AMD EPYC, Intel Xeon)."]}